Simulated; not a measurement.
{"formula": "FrHg3F9", "space_group": "P6/mmm", "property": "plasma frequency and Fermi velocity", "method": {"name": "r²SCAN", "program": "The DFT code and BoltzTraP2 26.3.1", "known_error": "In our tests on 28 metals, its plasma frequencies missed the measured ones by 13% in the median and were mostly too high, most of all in the magnets Fe and FeSn, at 1.7 and 2.6 times the measured."}, "notes": ["BoltzTraP2 interpolated the bands from 80 irreducible k-points. The sums over the Fermi surface are at 300 K, without spin–orbit coupling. The plasma frequency is Drude's, unscreened. All electrons are taken to have one mean free path λ, which isn't calculated. Correlations that make electrons heavier are left out.", "The remaining notes are on the crystal's structure and ground state.", "Nearly all the compounds of Fr from which the hull is built are copies of like elements' compounds, so a missing competing phase is likelier than usual."], "caution": "The crystal's structure or ground state is in some doubt; see the notes after the results.", "structure": {"cell": {"a": 8.227, "c": 4.306}, "sites": [["Fr", "1a", 0, 0, 0], ["Hg", "3g", 0.5, 0, 0.5], ["F", "3f", 0.5, 0, 0], ["F", "6m", 0.1966, 0.3932, 0.5]], "relaxed_in": "r²SCAN", "starting_structure": "a guess, made by putting other elements into another crystal's structure, with its cell estimated from like compounds, by learned potentials and a fit to DFT's volumes"}, "values": {"plasma_frequency_eV": 2.82, "rms_fermi_velocity_1e5_m_per_s": 4.41, "resistivity_times_mean_free_path_1e-16_ohm_m2": 27.8, "lowest_plasma_frequency_eV": 2.46, "highest_plasma_frequency_eV": 3.44, "resistivity_times_mean_free_path_along_best_axis_1e-16_ohm_m2": 20.1, "resistivity_times_mean_free_path_along_worst_axis_1e-16_ohm_m2": 34.5}, "ground_state": {"method": "r²SCAN", "program": "dft", "energy_above_hull_meV_per_atom": 27, "magnetic_order": "none"}, "notes_on_the_results": {"notes": ["The plasma frequency is 2.46 eV in the ab plane and 3.44 along c, with a root mean square of 2.82. On their own k-mesh, these sums have 0.30 states per eV and atom at the Fermi level.", "The resistivity times λ is 34.5 × 10⁻¹⁶ Ω m² in the ab plane and 20.1 along c, with a harmonic mean of 27.8.", "The remaining notes are on the crystal's structure and ground state.", "By the formula's charges, there are holes on its Hg or its anions, which r²SCAN may spread too far. So the real crystal may have moments or a gap, as most other salts with such holes do in our calculations."]}, "run_times": {"this_property": ["r²SCAN single point with band energies (13 atoms, 225 k-points, bands at 42 k-points): 18 s on 4 vCPUs (AMD EPYC).", "r²SCAN single point with band energies, 2 runs (13 atoms, 225 k-points): 19 s (bands at 80 k-points) and 38 s (bands at 320 k-points) on 16 vCPUs (Intel Xeon).", "BoltzTraP2, band interpolation and Boltzmann transport, 2 runs (13 atoms, 4 bands): 3 s (42 irreducible k-points) and 4 s (80 irreducible k-points) on 4 vCPUs (Intel Xeon).", "Together these used 17 vCPU-minutes."]}}